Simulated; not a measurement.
{"property": "how strain changes a point defect's energies", "host": "3C-SiC", "formula": "SiC", "defect": "an interstitial C", "symbol": "C_i", "method": "Plane-wave PAW DFT, in a supercell of 256 sites with one k-point away from Γ, Gaussian smearing of 0.01 eV and no symmetry, at 0 K and without vibrations, dispersion or spin–orbit coupling. Each charge starts from its own lowest site, structure and spin, which a search of many sites, rebonded shapes and random moves had found in r²SCAN and HSE06, without strain. Other low shapes or spins were tried again here, and any that came lower was taken. HSE06 relaxed the atoms to 0.005 eV/Å without strain, and to 0.01 at each strain of the series. DD-r²SCAN and r²SCAN each moved the atoms again, without strain. Each method has its own lattice and elastic constants, and its cutoff's middle is 390 eV in HSE06, 450 eV in DD-r²SCAN and 450 eV in r²SCAN. DD-r²SCAN is a dielectric-dependent global hybrid on r²SCAN, whose 15.3% of exact exchange is the inverse of r²SCAN's optical permittivity. G₀W₀ gives only the slope of the host's gap, on r²SCAN's orbitals and lattice and among 6×6×6 k-points. Each relaxed cell was searched for lower electronic states, with an open shell's net spin held. A strained one starts from the unstrained structure and magnetic order, so another form may come lower under strain. Dipoles come from the stress less the perfect supercell's, averaged over the defect's own symmetry. Charged formation energies have Kumagai and Oba's correction, with r²SCAN's static permittivity and its slope in the strain. Their dipoles take the band edge's own slope, in place of the program's estimated offset.", "known_error": "Against measurements, and as a share of their mean size, HSE06 missed the volumes of 12 dopants in Si, Ge, GaAs and diamond by 20% on average, the pressure shifts of 16 levels in Si, Ge, GaAs and InP by 19%, and the traceless dipoles of 6 defects in Si and diamond by 26%, with every clear sign right. Most of those levels' shifts are largely the band's own. No other host was checked, and so no oxide or nitride.", "definitions": "Strain and stress are positive in tension. The conventional cell's a lies along x and its b in the plane of x and y, and tensors are listed as xx, yy, zz, yz, xz and xy. The elastic dipole is minus the formation energy's slope in the strain, with the atoms' chemical potentials fixed. The relaxation volume is that energy's slope in the pressure, where 1 Å³ is 6.24 meV/GPa. It's the crystal's change of volume at a fixed number of sites. An atom's listed neighbours are only its nearest, and may leave out bonds that are over about a tenth longer. A charged defect's values depend on where its electrons go, and have the Fermi level tied to the valence band's top unless they name the conduction band. Where a strain splits either edge, dipoles and slopes take its mean, while the series takes the highest valence state and the lowest conduction one. Under biaxial strain the crystal is a film on the named plane with a free face, and under uniaxial stress a bar along the named direction with free sides, both by linear elasticity. Slopes are for the printed orientation under each equivalent plane or direction. The series takes at each sign the one that lowers the energy most, as if the defect could turn. Each charge is oriented and turned by itself, so the difference of two charges' printed slopes needn't be a level's.", "notes": ["At the charge 0: Another spin lay close in the search, so the spin is uncertain."], "host_crystal": {"space_group": "F-43m", "a_b_c_Å": {"HSE06": [4.349, 4.349, 4.349], "DD-r²SCAN": [4.344, 4.344, 4.344], "r²SCAN": [4.357, 4.357, 4.357]}, "volume_per_atom_Å3": {"HSE06": 10.28, "DD-r²SCAN": 10.25, "r²SCAN": 10.34}, "bulk_modulus_GPa": {"HSE06": 232, "DD-r²SCAN": 235, "r²SCAN": 226}, "elastic_constants_in_HSE06_GPa": {"C11": 416, "C12": 140, "C44": 259}, "band_gap_eV": {"HSE06": 2.22, "DD-r²SCAN": 2.6, "r²SCAN": 1.72}, "gap_under_pressure_meV_per_GPa": {"HSE06": -2.6, "DD-r²SCAN": -1.9, "r²SCAN": -2.8, "G₀W₀": -0.7}, "dipole_to_add_per_unit_charge_for_the_conduction_band_in_HSE06_eV": [-0.6, -0.6, -0.6, 0.0, 0.0, 0.0]}, "states": [{"charge": 2, "net_spin_μB": 0, "structure_in_HSE06": {"point_group_within_0.04_Å": "-42m", "in_words": "One C has 1 C at 1.25 Å and 2 Si at 1.89 Å, and lies 0.63 Å from a site of C, which in the perfect crystal has 4 neighbours at a mean 1.88 Å. A second has the same distances. The host's other largest moves are Si by 0.32 Å, Si by 0.32 Å, Si by 0.32 Å and Si by 0.32 Å.", "nearest_atoms_Å": ["C 0.00 0.00 0.63", "C 0.00 0.00 -0.63", "Si -1.24 -1.24 -1.32", "Si 1.24 1.24 -1.32", "Si 1.24 -1.24 1.32", "Si -1.24 1.24 1.32"]}, "Bader_charges_and_volumes_in_HSE06": "C -0.98 e and 10.8 Å³; C -0.98 e and 10.8 Å³; the perfect host's C -2.86 e and 16.3 Å³; the perfect host's Si +2.86 e and 4.3 Å³", "elastic_dipole_eV": {"HSE06": [14.0, 14.0, 20.5, 0.0, 0.0, 0.0], "DD-r²SCAN": [14.1, 14.1, 20.9, 0.0, 0.0, 0.0], "r²SCAN": [13.9, 13.9, 20.8, 0.0, 0.0, 0.0]}, "relaxation_volume_Å3": {"HSE06": 11.1, "DD-r²SCAN": 11.2, "r²SCAN": 11.5}, "relaxation_volume_with_the_Fermi_level_at_the_conduction_band_Å3": {"HSE06": 10.3, "DD-r²SCAN": 10.5, "r²SCAN": 10.6}, "slopes_of_the_formation_energy": {"meV_per_%_of_biaxial_strain": {"(0 0 1)": {"HSE06": -141, "DD-r²SCAN": -145, "r²SCAN": -144}, "(0 1 0), (1 0 0)": {"HSE06": -250, "DD-r²SCAN": -257, "r²SCAN": -257}}, "meV_per_%_of_strain_under_uniaxial_stress": {"[1 1 0], [1 -1 0]": {"HSE06": -75, "DD-r²SCAN": -77, "r²SCAN": -77}, "[1 0 -1], [0 1 1], [0 1 -1], [1 0 1]": {"HSE06": -132, "DD-r²SCAN": -136, "r²SCAN": -136}}}}, {"charge": 1, "net_spin_μB": 1, "structure_in_HSE06": {"point_group_within_0.04_Å": "222", "in_words": "One C has 1 C at 1.31 Å and 2 Si at 1.83 Å, and lies 0.65 Å from a site of C, which in the perfect crystal has 4 neighbours at a mean 1.88 Å. A second has the same distances. The largest moments, in μB, are 0.29 on C and 0.29 on C.", "nearest_atoms_Å": ["C 0.00 -0.65 0.00", "C 0.00 0.65 0.00", "Si -1.24 -1.31 -1.17", "Si 1.24 1.31 -1.17", "Si -1.24 1.31 1.17", "Si 1.24 -1.31 1.17"]}, "Bader_charges_and_volumes_in_HSE06": "C -1.26 e and 11.2 Å³; C -1.26 e and 11.2 Å³", "elastic_dipole_eV": {"HSE06": [18.4, 24.2, 8.6, 0.0, 0.0, 0.0], "DD-r²SCAN": [18.7, 24.7, 8.7, 0.0, 0.0, 0.0], "r²SCAN": [18.3, 24.4, 8.5, 0.0, 0.0, 0.0]}, "relaxation_volume_Å3": {"HSE06": 11.8, "DD-r²SCAN": 11.8, "r²SCAN": 12.1}, "relaxation_volume_with_the_Fermi_level_at_the_conduction_band_Å3": {"HSE06": 11.4, "DD-r²SCAN": 11.5, "r²SCAN": 11.6}, "slopes_of_the_formation_energy": {"meV_per_%_of_biaxial_strain": {"(0 0 1)": {"HSE06": -368, "DD-r²SCAN": -377, "r²SCAN": -372}, "(0 1 0)": {"HSE06": -107, "DD-r²SCAN": -112, "r²SCAN": -110}, "(1 0 0)": {"HSE06": -203, "DD-r²SCAN": -212, "r²SCAN": -210}}, "meV_per_%_of_strain_under_uniaxial_stress": {"[1 1 0], [1 -1 0]": {"HSE06": -195, "DD-r²SCAN": -200, "r²SCAN": -197}, "[1 0 -1], [1 0 1]": {"HSE06": -57, "DD-r²SCAN": -59, "r²SCAN": -59}, "[0 1 1], [0 1 -1]": {"HSE06": -108, "DD-r²SCAN": -112, "r²SCAN": -112}}}}, {"charge": 0, "net_spin_μB": 2, "structure_in_HSE06": {"point_group_within_0.04_Å": "-42m", "in_words": "One C has 1 C at 1.37 Å and 2 Si at 1.78 Å, and lies 0.69 Å from a site of C, which in the perfect crystal has 4 neighbours at a mean 1.88 Å. One C has 1 C at 1.37 Å and 2 Si at 1.77 to 1.78 Å, and lies 0.69 Å from a site of C, which in the perfect crystal has 4 neighbours at a mean 1.88 Å. The largest moments, in μB, are 0.56 on C, 0.56 on C, 0.10 on Si and 0.10 on Si.", "nearest_atoms_Å": ["C 0.00 0.00 0.69", "C 0.00 0.00 -0.69", "Si 1.18 1.18 -1.31", "Si 1.18 -1.18 1.31", "Si -1.17 1.18 1.31", "Si -1.17 -1.17 -1.31"]}, "Bader_charges_and_volumes_in_HSE06": "C -1.53 e and 11.7 Å³; C -1.53 e and 11.7 Å³", "elastic_dipole_eV": {"HSE06": [14.2, 14.2, 28.2, 0.0, 0.0, 0.0], "DD-r²SCAN": [14.5, 14.5, 28.9, 0.0, 0.0, 0.0], "r²SCAN": [13.9, 13.9, 28.3, 0.0, 0.0, 0.0]}, "relaxation_volume_Å3": {"HSE06": 13.0, "DD-r²SCAN": 13.2, "r²SCAN": 13.2}, "slopes_of_the_formation_energy": {"meV_per_%_of_biaxial_strain": {"(0 0 1)": {"HSE06": -94, "DD-r²SCAN": -101, "r²SCAN": -96}, "(0 1 0), (1 0 0)": {"HSE06": -329, "DD-r²SCAN": -339, "r²SCAN": -332}}, "meV_per_%_of_strain_under_uniaxial_stress": {"[1 1 0], [1 -1 0]": {"HSE06": -50, "DD-r²SCAN": -53, "r²SCAN": -51}, "[1 0 -1], [0 1 1], [0 1 -1], [1 0 1]": {"HSE06": -174, "DD-r²SCAN": -180, "r²SCAN": -176}}}}], "levels": [{"transition": "(+2/+1)", "above_the_valence_band_eV": {"HSE06": 1.03, "DD-r²SCAN": 1.11, "r²SCAN": 0.67}, "growth_of_its_distance_from_the_valence_band_meV_per_GPa": {"HSE06": 4, "DD-r²SCAN": 4, "r²SCAN": 4}, "growth_of_its_distance_from_the_conduction_band_meV_per_GPa": {"HSE06": -7, "DD-r²SCAN": -6, "r²SCAN": -7}}, {"transition": "(+1/0)", "above_the_valence_band_eV": {"HSE06": 1.73, "DD-r²SCAN": 1.77, "r²SCAN": 1.29}, "growth_of_its_distance_from_the_valence_band_meV_per_GPa": {"HSE06": 8, "DD-r²SCAN": 8, "r²SCAN": 7}, "growth_of_its_distance_from_the_conduction_band_meV_per_GPa": {"HSE06": -10, "DD-r²SCAN": -10, "r²SCAN": -10}}], "agreement_of_the_methods": "Each of the defect's volumes and slopes has 3 methods. Of the 23 that aren't close to zero, they agree on every sign, and their range is a median 3% of the largest size. They agree on the order of the charges' volumes. With r²SCAN in a supercell of 512 sites with its own shape and k-point, the relaxation volume of the charge +2 is 11.4 Å³ against 11.5, which differs by 0% of the host's volume per atom. Its dipole's components change by up to 0.1 eV and its principal values by 0.1, of at most 20.8. With r²SCAN in a supercell of 512 sites with its own shape and k-point, the relaxation volume of the charge +1 is 12.1 Å³ against 12.1, which differs by 0% of the host's volume per atom. Its dipole's components change by up to 0.0 eV and its principal values by 0.0, of at most 24.4. With r²SCAN in a supercell of 512 sites with its own shape and k-point, the relaxation volume of the charge 0 is 13.3 Å³ against 13.2, which differs by 0% of the host's volume per atom. Its dipole's components change by up to 0.1 eV and its principal values by 0.1, of at most 28.3.", "series_in_HSE06": {"hydrostatic_pressure": {"volume_change_%": [-1.5, 0.0, 1.5], "pressure_GPa": [3.59, 0.0, -3.38], "band_gap_eV": [2.214, 2.224, 2.232], "charge_+2": {"change_in_formation_energy_meV": [245, 0, -238], "the_same_at_the_conduction_band_meV": [226, 0, -221], "mean_distance_from_C_to_its_1_nearest_C_Å": [1.254, 1.255, 1.257]}, "charge_+1": {"change_in_formation_energy_meV": [259, 0, -252], "the_same_at_the_conduction_band_meV": [250, 0, -244], "mean_distance_from_C_to_its_1_nearest_C_Å": [1.305, 1.307, 1.309]}, "charge_0": {"change_in_formation_energy_meV": [287, 0, -279], "mean_distance_from_C_to_its_1_nearest_C_Å": [1.366, 1.369, 1.372]}, "(+2/+1)_above_the_valence_band_eV": [1.046, 1.032, 1.018], "(+1/0)_above_the_valence_band_eV": [1.763, 1.735, 1.707]}, "biaxial_strain_on_(0 0 1)_unless_another_is_named": {"strain_%": [-2.0, -1.0, 0.0, 1.0, 2.0], "stress_GPa": [-9.89, -4.78, 0.0, 4.47, 8.65], "volume_change_per_unit_strain": 1.33, "band_gap_eV": [2.02, 2.123, 2.224, 2.052, 1.89], "rise_of_the_valence_top_beyond_its_mean_slope_meV": [89, 42, 0, 77, 153], "what_spin–orbit_coupling_would_add_to_that_rise_meV": [-1, -1, 0, -5, -6], "charge_+2": {"plane": ["(0 0 1)", "(0 0 1)", null, "(0 1 0)", "(0 1 0)"], "change_in_formation_energy_meV": [450, 222, 0, -95, -192], "the_same_at_the_conduction_band_meV": [42, 21, 0, -438, -860], "mean_distance_from_C_to_its_1_nearest_C_Å": [1.252, 1.253, 1.255, 1.256, 1.257]}, "charge_+1": {"plane": ["(0 1 0)", "(0 1 0)", null, "(0 0 1)", "(0 0 1)"], "change_in_formation_energy_meV": [296, 147, 0, -287, -570], "the_same_at_the_conduction_band_meV": [93, 47, 0, -459, -903], "mean_distance_from_C_to_its_1_nearest_C_Å": [1.3, 1.304, 1.307, 1.307, 1.308]}, "charge_0": {"plane": ["(0 0 1)", "(0 0 1)", null, "(0 1 0)", "(0 1 0)"], "change_in_formation_energy_meV": [182, 93, 0, -326, -648], "mean_distance_from_C_to_its_1_nearest_C_Å": [1.36, 1.364, 1.369, 1.371, 1.373]}, "(+2/+1)_above_the_valence_band_eV": [0.879, 0.957, 1.032, 0.839, 0.654], "(+1/0)_above_the_valence_band_eV": [1.621, 1.68, 1.735, 1.696, 1.657]}, "uniaxial_stress_along_[1 1 0]_unless_another_is_named": {"strain_%": [-1.0, 0.0, 1.0], "stress_GPa": [-5.02, 0.0, 4.76], "volume_change_per_unit_strain": 0.7, "band_gap_eV": [2.122, 2.224, 2.128], "rise_of_the_valence_top_beyond_its_mean_slope_meV": [70, 0, 40], "what_spin–orbit_coupling_would_add_to_that_rise_meV": [-6, 0, -4], "charge_+2": {"direction": ["[1 1 0]", null, "[1 0 -1]"], "change_in_formation_energy_meV": [213, 0, -58], "the_same_at_the_conduction_band_meV": [9, 0, -250], "mean_distance_from_C_to_its_1_nearest_C_Å": [1.254, 1.255, 1.256]}, "charge_+1": {"direction": ["[1 0 -1]", null, "[1 1 0]"], "change_in_formation_energy_meV": [125, 0, -157], "the_same_at_the_conduction_band_meV": [24, 0, -253], "mean_distance_from_C_to_its_1_nearest_C_Å": [1.305, 1.307, 1.307]}, "charge_0": {"direction": ["[1 1 0]", null, "[1 0 -1]"], "change_in_formation_energy_meV": [49, 0, -179], "mean_distance_from_C_to_its_1_nearest_C_Å": [1.367, 1.369, 1.37]}, "(+2/+1)_above_the_valence_band_eV": [0.944, 1.032, 0.933], "(+1/0)_above_the_valence_band_eV": [1.658, 1.735, 1.713]}}, "run_times": ["HSE06 relaxation and search for lower states of the perfect supercell, in the DFT code (256 atoms): 32 s on one H200.", "HSE06 relaxation and search for lower states, in the DFT code, 3 runs (257 atoms): 1,392 to 1,936 s each on 16 vCPUs (Intel Xeon).", "HSE06 relaxations and searches for lower states under strain of the perfect supercell, in the DFT code, 3 runs (256 atoms): 46 to 72 s each on one H200.", "HSE06 relaxations and searches for lower states under strain of the perfect supercell, in the DFT code, 2 runs (256 atoms): 42 to 48 s each on one H100.", "HSE06 relaxations and searches for lower states under strain, in the DFT code, 3 runs (257 atoms): 5,743 to 15,386 s each on 16 vCPUs (AMD EPYC, Intel Xeon).", "r²SCAN relaxation and search for lower states of the perfect supercell, in the DFT code (256 atoms): 128 s on 8 vCPUs (AMD EPYC).", "r²SCAN relaxation, in the DFT code, 2 runs (257 atoms): 248 to 344 s each on 8 vCPUs (Intel Xeon).", "HSE06 relaxation, in the DFT code, 2 runs (257 atoms): 352 to 847 s each on 8 vCPUs (AMD EPYC, Intel Xeon).", "DD-r²SCAN relaxation and search for lower states of the perfect supercell, in the DFT code (256 atoms): 35 s on one H200.", "DD-r²SCAN relaxation and search for lower states, in the DFT code, 3 runs (257 atoms): 35 to 55 s each on one H100.", "r²SCAN relaxation and search for lower states, in the DFT code, 3 runs (257 atoms): 572 to 922 s each on 8 vCPUs (Intel Xeon).", "r²SCAN relaxation and search for lower states of the perfect supercell, in the DFT code (512 atoms): 690 s on 16 vCPUs (Intel Xeon).", "r²SCAN relaxation and search for lower states, in the DFT code, 3 runs (513 atoms): 610 to 1,002 s each on 16 vCPUs (Intel Xeon)."]}